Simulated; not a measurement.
{"series": "Re clusters on Co(0001)", "what_changes": "the number of atoms", "about": "These values are gathered from the members' own records, and the series may have further members that aren't given here. A pair of members is compared in the methods that have both. The methods disagree on it if two put it in opposite orders, each by more than any stated margin, and it's otherwise too close to tell if one is within that margin. Signs are counted likewise. A percentage is null where the mean size is within the margin. Agreement between methods doesn't show that they're right.", "quantities": [{"quantity": "binding of the last atom, against a lone adatom, in eV", "methods_and_checks": ["Slab DFT in our DFT code, on the lowest flat and heaped clusters that a search with learned potentials and DFT found. Each semilocal method relaxed those, and any hybrid's or VASP's values are single points. A positive binding is a gain. One that breaks or much stretches a bond of the slab counts as reacted, and is used only where no other was found, or where most clusters react. A cluster is heaped if an atom sits on top of others, or stands over 1.2 Å above one and clearly further from the slab, so an upright one counts. Any other is called flat, and can be tilted, puckered or even three-dimensional. Either may be a saddle. This method missed our own marks against measurements. In r²SCAN+rVV10, dimers' binding on metals had a median error of 47% (0.09 eV; always guessing the measured median gives 34%), too strong in 6 of 14, with the right sign in 10 of 11 changes over 0.1 eV. Lone atoms' binding, nearly all on metals, had a median error of 26% (0.53 eV; always guessing the measured median gives 15%), too strong in 21 of 26, with the right sign in 48 of 62 changes over 0.1 eV. Whether the flat cluster of six is the lower gave the observed wetting in 50 of 59 pairs, and wrongly said 'wets' in 9 and 'does not wet' in 0, while guessing that metals alone are wetted gets 50. No nitride, silica or passivated face was among these. The search can miss a form's lowest cluster, and the slab, its mesh or a sheet's cell can be too small. A search of twice the effort from another seed, on 25 random pairs whose surface mostly stays intact, ended over 0.1 eV lower for 8 of 129 structures and as much higher for 1 (by at most 1.2 eV, or 11% of that one's binding against free atoms). It found 6 forms that the first hadn't, and missed 3. With a denser mesh (and a metal one layer thicker) or a wider sheet, the binding per atom of 12 clusters of four against free atoms moved by at most 0.09 eV (2%). Heaped less flat moved by at most 0.11 eV (10% of its mean size), but for one case whose new search missed the lowest heap, by 2.0 eV."], "members": [{"member": "2 atoms", "RPBE": 1.51, "r²SCAN+rVV10": 1.6}, {"member": "3 atoms", "RPBE": 2.11, "r²SCAN+rVV10": 2.27}, {"member": "4 atoms", "note": "Its own record lists doubts.", "RPBE": 2.15, "r²SCAN+rVV10": 2.63}, {"member": "5 atoms", "note": "Its own record lists doubts.", "RPBE": 1.62, "r²SCAN+rVV10": 1.71}, {"member": "6 atoms", "note": "Its own record lists doubts.", "RPBE": 2.25, "r²SCAN+rVV10": 2.59}], "agreement": {"margin": 0.05, "r²SCAN+rVV10 against RPBE": {"on_each_member's_sign": {"agree": 5, "disagree": 0}, "on_each_pair's_order": {"agree": 8, "disagree": 0, "too_close_to_tell": 2}, "mean_difference": 0.232, "mean_absolute_difference_as_percent_of_the_mean_size": 12.0, "mean_absolute_difference_in_changes_between_members_as_percent_of_their_mean_size": 51.2}}}, {"quantity": "energy per atom over the bulk metal, in eV", "methods_and_checks": ["Slab DFT in our DFT code, on the lowest flat and heaped clusters that a search with learned potentials and DFT found. Each semilocal method relaxed those, and any hybrid's or VASP's values are single points. A positive binding is a gain. One that breaks or much stretches a bond of the slab counts as reacted, and is used only where no other was found, or where most clusters react. A cluster is heaped if an atom sits on top of others, or stands over 1.2 Å above one and clearly further from the slab, so an upright one counts. Any other is called flat, and can be tilted, puckered or even three-dimensional. Either may be a saddle. This method missed our own marks against measurements. In r²SCAN+rVV10, dimers' binding on metals had a median error of 47% (0.09 eV; always guessing the measured median gives 34%), too strong in 6 of 14, with the right sign in 10 of 11 changes over 0.1 eV. Lone atoms' binding, nearly all on metals, had a median error of 26% (0.53 eV; always guessing the measured median gives 15%), too strong in 21 of 26, with the right sign in 48 of 62 changes over 0.1 eV. Whether the flat cluster of six is the lower gave the observed wetting in 50 of 59 pairs, and wrongly said 'wets' in 9 and 'does not wet' in 0, while guessing that metals alone are wetted gets 50. No nitride, silica or passivated face was among these. The search can miss a form's lowest cluster, and the slab, its mesh or a sheet's cell can be too small. A search of twice the effort from another seed, on 25 random pairs whose surface mostly stays intact, ended over 0.1 eV lower for 8 of 129 structures and as much higher for 1 (by at most 1.2 eV, or 11% of that one's binding against free atoms). It found 6 forms that the first hadn't, and missed 3. With a denser mesh (and a metal one layer thicker) or a wider sheet, the binding per atom of 12 clusters of four against free atoms moved by at most 0.09 eV (2%). Heaped less flat moved by at most 0.11 eV (10% of its mean size), but for one case whose new search missed the lowest heap, by 2.0 eV."], "members": [{"member": "2 atoms", "RPBE": 2.45, "r²SCAN+rVV10": 2.84}, {"member": "3 atoms", "RPBE": 2.0, "r²SCAN+rVV10": 2.36}, {"member": "4 atoms", "note": "Its own record lists doubts.", "RPBE": 1.77, "r²SCAN+rVV10": 2.02}, {"member": "5 atoms", "note": "Its own record lists doubts.", "RPBE": 1.73, "r²SCAN+rVV10": 2.0}, {"member": "6 atoms", "note": "Its own record lists doubts.", "RPBE": 1.6, "r²SCAN+rVV10": 1.85}], "agreement": {"margin": 0.04, "r²SCAN+rVV10 against RPBE": {"on_each_member's_sign": {"agree": 5, "disagree": 0}, "on_each_pair's_order": {"agree": 9, "disagree": 0, "too_close_to_tell": 1}, "mean_difference": 0.304, "mean_absolute_difference_as_percent_of_the_mean_size": 15.9, "mean_absolute_difference_in_changes_between_members_as_percent_of_their_mean_size": 19.8}}}, {"quantity": "heaped less flat, for the whole cluster (positive if flat is lower), in eV", "methods_and_checks": ["Slab DFT in our DFT code, on the lowest flat and heaped clusters that a search with learned potentials and DFT found. Each semilocal method relaxed those, and any hybrid's or VASP's values are single points. A positive binding is a gain. One that breaks or much stretches a bond of the slab counts as reacted, and is used only where no other was found, or where most clusters react. A cluster is heaped if an atom sits on top of others, or stands over 1.2 Å above one and clearly further from the slab, so an upright one counts. Any other is called flat, and can be tilted, puckered or even three-dimensional. Either may be a saddle. This method missed our own marks against measurements. In r²SCAN+rVV10, dimers' binding on metals had a median error of 47% (0.09 eV; always guessing the measured median gives 34%), too strong in 6 of 14, with the right sign in 10 of 11 changes over 0.1 eV. Lone atoms' binding, nearly all on metals, had a median error of 26% (0.53 eV; always guessing the measured median gives 15%), too strong in 21 of 26, with the right sign in 48 of 62 changes over 0.1 eV. Whether the flat cluster of six is the lower gave the observed wetting in 50 of 59 pairs, and wrongly said 'wets' in 9 and 'does not wet' in 0, while guessing that metals alone are wetted gets 50. No nitride, silica or passivated face was among these. The search can miss a form's lowest cluster, and the slab, its mesh or a sheet's cell can be too small. A search of twice the effort from another seed, on 25 random pairs whose surface mostly stays intact, ended over 0.1 eV lower for 8 of 129 structures and as much higher for 1 (by at most 1.2 eV, or 11% of that one's binding against free atoms). It found 6 forms that the first hadn't, and missed 3. With a denser mesh (and a metal one layer thicker) or a wider sheet, the binding per atom of 12 clusters of four against free atoms moved by at most 0.09 eV (2%). Heaped less flat moved by at most 0.11 eV (10% of its mean size), but for one case whose new search missed the lowest heap, by 2.0 eV."], "members": [{"member": "4 atoms", "note": "Its own record lists doubts.", "RPBE": 1.64, "r²SCAN+rVV10": 1.97}, {"member": "5 atoms", "note": "Its own record lists doubts.", "RPBE": 0.01, "r²SCAN+rVV10": -0.16}, {"member": "6 atoms", "note": "Its own record lists doubts.", "RPBE": 0.36, "r²SCAN+rVV10": 0.23}], "agreement": {"margin": 0.05, "r²SCAN+rVV10 against RPBE": {"on_each_member's_sign": {"agree": 2, "disagree": 0, "too_close_to_tell": 1}, "on_each_pair's_order": {"agree": 3, "disagree": 0}, "mean_difference": 0.01, "mean_absolute_difference_as_percent_of_the_mean_size": 31.3, "mean_absolute_difference_in_changes_between_members_as_percent_of_their_mean_size": 30.7}}}]}